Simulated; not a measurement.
{"material": "amorphous Si₆₂Al₃₁Y₇ oxide", "family": "silicate, aluminate and oxynitride glasses", "design": {"Al": 31, "Mg": 0, "Sr": 0, "La": 0, "Y": 7, "Sc": 0, "Ta": 0, "Ti": 0, "nitrogen": 0}, "nominal_atomic_percent": {"Si": 22.06, "Al": 11.03, "Y": 2.49, "O": 64.41}, "method": "One small cell of this glass, which a learned potential quenched from the melt. r²SCAN in the DFT code relaxed the atoms without spin, in a cell whose volume the potential had set, and HSE06 was run on the result. A gap lies between a cell's highest filled and lowest empty levels at Γ, so tail and defect states count. The formation energy is from the elements' crystals and O₂ and N₂ molecules, with no correction. The quench is many orders of magnitude faster than any real melt's, and the glass has no hydrogen or pores, so a deposited film may be denser or lighter. This composition may crystallise or unmix when it is really melted.", "check_against_measurements": "None of these values has been checked against measurements.", "atoms_in_the_cell": {"Al": 8, "O": 51, "Si": 18, "Y": 2}, "shows_crystalline_order": false, "formation_energy_ev_per_atom": -3.019, "r2scan_gap_ev": 4.908, "hse06_gap_ev": 6.016, "relaxation": {"converged": true, "steps": 5, "energy_change_ev": -0.081, "largest_force_left_ev_per_angstrom": 0.054}, "structure_from_the_learned_potential": {"cubic_cell_side_angstrom": 10.406, "positions_angstrom": {"Al": [[6.779, 5.413, 4.927], [0.098, 5.719, 8.982], [3.354, 1.154, 10.379], [2.306, 4.923, 4.573], [2.248, 3.493, 1.777], [2.464, 3.568, 8.952], [8.706, 2.952, 4.968], [7.937, 7.826, 4.494]], "O": [[6.725, 7.454, 0.968], [1.91, 10.257, 7.167], [9.466, 6.123, 7.22], [2.083, 7.591, 1.841], [9.311, 0.688, 2.613], [7.835, 9.1, 9.711], [5.299, 2.714, 1.845], [7.206, 6.941, 5.967], [5.732, 4.722, 6.188], [1.926, 2.283, 7.955], [2.625, 9.009, 3.93], [8.9, 2.745, 6.683], [8.538, 8.626, 7.278], [8.56, 0.677, 8.19], [3.271, 4.441, 5.997], [9.808, 3.047, 3.627], [4.325, 3.71, 8.235], [6.687, 0.464, 2.218], [4.242, 6.35, 7.768], [3.005, 6.392, 4.065], [1.644, 5.032, 1.345], [9.558, 2.721, 0.91], [9.243, 4.959, 9.845], [1.258, 1.985, 2.132], [2.157, 0.07, 9.857], [3.943, 0.56, 1.507], [8.453, 4.774, 5.135], [7.591, 1.698, 4.404], [3.338, 6.455, 10.258], [6.816, 6.741, 3.55], [2.813, 2.874, 0.162], [7.873, 2.897, 9.29], [9.494, 7.117, 4.728], [6.438, 2.143, 7.375], [2.958, 3.679, 3.414], [0.684, 6.926, 10.101], [5.293, 5.421, 1.794], [7.283, 6.777, 8.723], [4.615, 7.868, 2.589], [7.841, 9.447, 4.095], [7.451, 4.125, 1.236], [1.527, 4.9, 8.544], [0.718, 5.041, 5.234], [5.192, 8.185, 9.367], [2.144, 1.682, 5.24], [4.647, 1.064, 3.825], [0.058, 9.34, 8.842], [2.62, 8.27, 8.509], [4.096, 1.545, 6.771], [4.754, 1.333, 9.365], [6.274, 4.112, 3.763]], "Si": [[8.018, 2.146, 7.864], [8.553, 3.707, 0.103], [5.832, 6.907, 2.203], [1.886, 6.483, 0.67], [5.236, 1.135, 2.308], [3.056, 7.692, 3.151], [4.987, 2.124, 8.029], [8.074, 7.087, 7.355], [2.405, 1.335, 6.772], [8.901, 9.577, 8.559], [6.13, 4.077, 2.128], [4.39, 4.946, 7.05], [1.659, 9.579, 8.64], [6.735, 7.9, 9.819], [3.828, 7.342, 9.001], [7.868, 0.466, 3.386], [10.032, 2.135, 2.337], [9.758, 5.758, 5.516]], "Y": [[2.459, 0.569, 3.442], [4.596, 2.926, 4.845]]}}, "structure_relaxed_by_dft": {"cubic_cell_side_angstrom": 10.406, "positions_angstrom": {"Al": [[6.77, 5.403, 4.919], [0.121, 5.712, 9.007], [3.348, 1.162, 10.363], [2.289, 4.93, 4.587], [2.234, 3.499, 1.779], [2.462, 3.58, 8.961], [8.741, 2.949, 4.972], [7.939, 7.833, 4.482]], "O": [[6.728, 7.443, 0.959], [1.92, 10.266, 7.161], [9.451, 6.127, 7.215], [2.065, 7.582, 1.872], [9.326, 0.689, 2.624], [7.821, 9.099, 9.699], [5.302, 2.72, 1.838], [7.196, 6.94, 5.959], [5.705, 4.723, 6.176], [1.973, 2.274, 7.977], [2.652, 8.984, 3.967], [8.911, 2.755, 6.7], [8.533, 8.623, 7.272], [8.557, 0.669, 8.174], [3.25, 4.429, 6.008], [9.824, 3.052, 3.618], [4.327, 3.722, 8.24], [6.697, 0.492, 2.209], [4.229, 6.351, 7.773], [3.033, 6.373, 4.072], [1.619, 5.034, 1.344], [9.589, 2.715, 0.905], [9.269, 4.946, 9.863], [1.27, 1.983, 2.15], [2.15, 0.068, 9.861], [3.951, 0.556, 1.491], [8.45, 4.773, 5.122], [7.625, 1.698, 4.41], [3.318, 6.47, 10.277], [6.814, 6.73, 3.541], [2.814, 2.883, 0.169], [7.881, 2.885, 9.307], [9.503, 7.135, 4.711], [6.449, 2.161, 7.377], [2.944, 3.691, 3.422], [0.669, 6.936, 10.114], [5.301, 5.413, 1.8], [7.277, 6.78, 8.714], [4.607, 7.858, 2.571], [7.824, 9.452, 4.081], [7.475, 4.109, 1.251], [1.542, 4.915, 8.542], [0.701, 5.045, 5.263], [5.179, 8.177, 9.378], [2.159, 1.676, 5.233], [4.636, 1.067, 3.798], [0.055, 9.348, 8.823], [2.605, 8.271, 8.513], [4.116, 1.564, 6.747], [4.748, 1.33, 9.342], [6.264, 4.099, 3.763]], "Si": [[8.021, 2.152, 7.875], [8.576, 3.696, 0.116], [5.824, 6.903, 2.189], [1.859, 6.493, 0.689], [5.233, 1.141, 2.291], [3.055, 7.678, 3.16], [4.985, 2.132, 8.017], [8.063, 7.091, 7.343], [2.42, 1.342, 6.772], [8.894, 9.576, 8.55], [6.141, 4.069, 2.125], [4.366, 4.946, 7.055], [1.66, 9.592, 8.633], [6.727, 7.9, 9.813], [3.808, 7.34, 9.013], [7.873, 0.476, 3.377], [10.053, 2.129, 2.334], [9.745, 5.77, 5.509]], "Y": [[2.465, 0.526, 3.446], [4.553, 2.918, 4.832]]}}, "run_times": ["a learned potential's quench at 7 K/ps in LAMMPS, 4 melts to a run, 4 runs (399 atoms): 3,052 to 3,090 s each on 4 vCPUs (AMD EPYC).", "a learned potential's quench of 6 small cells in LAMMPS (79 atoms): 215 s on 4 vCPUs (Intel Xeon).", "r²SCAN relaxation, 6 runs (76 to 84 atoms): 20 to 61 s each on 16 vCPUs (AMD EPYC, Intel Xeon).", "r²SCAN single point, 6 runs (76 to 84 atoms): 7 to 12 s each on 16 vCPUs (AMD EPYC, Intel Xeon).", "HSE06 single point, 6 runs (76 to 84 atoms): 11 to 22 s each on 16 vCPUs (AMD EPYC, Intel Xeon)."]}